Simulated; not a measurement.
{"property": "how strain changes a point defect's energies", "host": "zinc-blende BAs", "formula": "BAs", "defect": "a vacancy of B paired with an interstitial H", "symbol": "v_B–H_i", "method": "Plane-wave PAW DFT, in a supercell of 256 sites with one k-point away from Γ, Gaussian smearing of 0.01 eV and no symmetry, at 0 K and without vibrations, dispersion or spin–orbit coupling. Each charge starts from its own lowest site, structure and spin, which a search of many sites, rebonded shapes and random moves had found in r²SCAN and HSE06, without strain and with an older build. HSE06 relaxed the atoms to 0.005 eV/Å without strain, and to 0.01 at each strain of the series. DD-r²SCAN, r²SCAN and HSEsol each moved the atoms again, without strain. Each method has its own lattice and elastic constants, and its cutoff's middle is 510 eV in HSE06, 570 eV in DD-r²SCAN, 570 eV in r²SCAN and 570 eV in HSEsol. DD-r²SCAN is a dielectric-dependent global hybrid on r²SCAN, whose 10.7% of exact exchange is the inverse of r²SCAN's optical permittivity. G₀W₀ gives only the slope of the host's gap, on r²SCAN's orbitals and lattice and among 6×6×6 k-points. Each relaxed cell was searched for lower electronic states, with an open shell's net spin held. A strained one starts from the unstrained structure and magnetic order, so another form may come lower under strain. Dipoles come from the stress less the perfect supercell's, averaged over the defect's own symmetry. Charged formation energies have Kumagai and Oba's correction, with r²SCAN's static permittivity and its slope in the strain. Their dipoles take the band edge's own slope, in place of the program's estimated offset.", "known_error": "Against measurements, and as a share of their mean size, HSE06 missed the volumes of 12 dopants in Si, Ge, GaAs and diamond by 20% on average, the pressure shifts of 16 levels in Si, Ge, GaAs and InP by 19%, and the traceless dipoles of 6 defects in Si and diamond by 26%, with every clear sign right. Most of those levels' shifts are largely the band's own. No other host was checked, and so no oxide or nitride.", "definitions": "Strain and stress are positive in tension. The conventional cell's a lies along x and its b in the plane of x and y, and tensors are listed as xx, yy, zz, yz, xz and xy. The elastic dipole is minus the formation energy's slope in the strain, with the atoms' chemical potentials fixed. The relaxation volume is that energy's slope in the pressure, where 1 Å³ is 6.24 meV/GPa. It's the crystal's change of volume at a fixed number of sites. An atom's listed neighbours are only its nearest, and may leave out bonds that are over about a tenth longer. So these volumes and the series leave out the new site that a vacancy's atom may take elsewhere, which its formation volume and enthalpy would include. A charged defect's values depend on where its electrons go, and have the Fermi level tied to the valence band's top unless they name the conduction band. Where a strain splits either edge, dipoles and slopes take its mean, while the series takes the highest valence state and the lowest conduction one. Under biaxial strain the crystal is a film on the named plane with a free face, and under uniaxial stress a bar along the named direction with free sides, both by linear elasticity. Slopes are for the printed orientation under each equivalent plane or direction. The series takes at each sign the one that lowers the energy most, as if the defect could turn. Each charge is oriented and turned by itself, so the difference of two charges' printed slopes needn't be a level's.", "notes": ["At a biaxial strain of +2% in HSE06, the charge -1 may have changed its form, as an atom moved 0.31 Å.", "r²SCAN has no value for the charge -2, since an atom moved 0.73 Å from HSE06's structure.", "At a biaxial strain of -2% in HSE06, the charge -2 may have changed its form, as an atom moved 0.70 Å.", "At a biaxial strain of -1% in HSE06, the charge -2 may have changed its form, as an atom moved 0.71 Å.", "At a uniaxial strain of -1% in HSE06, the charge -2 may have changed its form, as an atom moved 0.70 Å and its energy is 15 meV lower than the stresses account for."], "host_crystal": {"space_group": "F-43m", "a_b_c_Å": {"HSE06": [4.771, 4.771, 4.771], "DD-r²SCAN": [4.773, 4.773, 4.773], "r²SCAN": [4.784, 4.784, 4.784], "HSEsol": [4.746, 4.746, 4.746]}, "volume_per_atom_Å3": {"HSE06": 13.58, "DD-r²SCAN": 13.59, "r²SCAN": 13.69, "HSEsol": 13.36}, "bulk_modulus_GPa": {"HSE06": 146, "DD-r²SCAN": 145, "r²SCAN": 141, "HSEsol": 151}, "elastic_constants_in_HSE06_GPa": {"C11": 296, "C12": 70, "C44": 160}, "band_gap_eV": {"HSE06": 1.82, "DD-r²SCAN": 1.87, "r²SCAN": 1.38, "HSEsol": 1.75}, "gap_under_pressure_meV_per_GPa": {"HSE06": -6.6, "DD-r²SCAN": -6.5, "r²SCAN": -7.1, "HSEsol": -6.1, "G₀W₀": -5.5}, "dipole_to_add_per_unit_charge_for_the_conduction_band_in_HSE06_eV": [-1.0, -1.0, -1.0, 0.0, 0.0, 0.0]}, "states": [{"charge": 0, "net_spin_μB": 2, "structure_in_HSE06": {"point_group_within_0.04_Å": "3m", "in_words": "One H has 1 As at 1.49 Å, and lies 0.77 Å from a site of B, which in the perfect crystal has 4 neighbours at a mean 2.07 Å. The largest moments, in μB, are 0.33 on As, 0.33 on As and 0.33 on As.", "nearest_atoms_Å": ["H 0.00 0.00 0.00", "As -0.86 -0.86 0.86", "As 1.67 -0.72 -1.67", "As -0.72 1.67 -1.67", "As 1.67 1.67 0.72"]}, "Bader_charges_and_volumes_in_HSE06": "H -0.19 e and 5.0 Å³; the perfect host's As -0.20 e and 18.5 Å³; the perfect host's B +0.20 e and 8.7 Å³", "elastic_dipole_eV": {"HSE06": [3.1, 3.1, 3.1, -2.7, -2.7, 2.7], "DD-r²SCAN": [3.2, 3.2, 3.2, -2.7, -2.7, 2.7], "r²SCAN": [3.1, 3.1, 3.1, -2.5, -2.5, 2.5], "HSEsol": [2.7, 2.7, 2.7, -2.8, -2.8, 2.8]}, "relaxation_volume_Å3": {"HSE06": 3.4, "DD-r²SCAN": 3.5, "r²SCAN": 3.5, "HSEsol": 2.9}, "slopes_of_the_formation_energy": {"meV_per_%_of_biaxial_strain": {"(0 0 1), (0 1 0), (1 0 0)": {"HSE06": -47, "DD-r²SCAN": -49, "r²SCAN": -47, "HSEsol": -41}}, "meV_per_%_of_strain_under_uniaxial_stress": {"[1 1 0], [1 0 -1], [0 1 -1]": {"HSE06": -51, "DD-r²SCAN": -51, "r²SCAN": -49, "HSEsol": -49}, "[1 -1 0], [0 1 1], [1 0 1]": {"HSE06": 5, "DD-r²SCAN": 3, "r²SCAN": 2, "HSEsol": 9}}}}, {"charge": -1, "net_spin_μB": 1, "structure_in_HSE06": {"point_group_within_0.04_Å": "m", "in_words": "One H has 1 As at 1.56 Å, and lies 0.82 Å from a site of B, which in the perfect crystal has 4 neighbours at a mean 2.07 Å.", "nearest_atoms_Å": ["H 0.00 0.00 0.00", "As 1.04 -0.51 -1.04"]}, "Bader_charges_and_volumes_in_HSE06": "H -0.08 e and 4.2 Å³", "elastic_dipole_eV": {"HSE06": [-0.6, 5.8, -0.6, -0.1, -3.3, 0.1], "DD-r²SCAN": [-0.8, 5.8, -0.8, -0.1, -2.9, 0.1], "r²SCAN": [-1.1, 5.2, -1.1, 0.0, -2.3, 0.0], "HSEsol": [-1.6, 4.9, -1.6, 0.0, -2.9, 0.0]}, "relaxation_volume_Å3": {"HSE06": 1.7, "DD-r²SCAN": 1.5, "r²SCAN": 1.2, "HSEsol": 0.6}, "relaxation_volume_with_the_Fermi_level_at_the_conduction_band_Å3": {"HSE06": 2.7, "DD-r²SCAN": 2.6, "r²SCAN": 2.3, "HSEsol": 1.6}, "slopes_of_the_formation_energy": {"meV_per_%_of_biaxial_strain": {"(0 0 1), (1 0 0)": {"HSE06": -54, "DD-r²SCAN": -53, "r²SCAN": -46, "HSEsol": -41}, "(0 1 0)": {"HSE06": 40, "DD-r²SCAN": 43, "r²SCAN": 45, "HSEsol": 56}}, "meV_per_%_of_strain_under_uniaxial_stress": {"[1 1 0], [0 1 -1]": {"HSE06": -28, "DD-r²SCAN": -27, "r²SCAN": -23, "HSEsol": -20}, "[1 -1 0], [0 1 1]": {"HSE06": -25, "DD-r²SCAN": -25, "r²SCAN": -23, "HSEsol": -20}, "[1 0 -1]": {"HSE06": -14, "DD-r²SCAN": -8, "r²SCAN": -1, "HSEsol": -2}, "[1 0 1]": {"HSE06": 53, "DD-r²SCAN": 50, "r²SCAN": 46, "HSEsol": 57}}}}, {"charge": -2, "net_spin_μB": 0, "structure_in_HSE06": {"point_group_within_0.04_Å": "3m", "in_words": "One H has 1 As at 1.51 Å, and lies 0.69 Å from a site of B, which in the perfect crystal has 4 neighbours at a mean 2.07 Å.", "nearest_atoms_Å": ["H 0.00 0.00 0.00", "As -0.87 -0.87 0.87"]}, "Bader_charges_and_volumes_in_HSE06": "H -0.10 e and 4.1 Å³", "elastic_dipole_eV": {"HSE06": [2.2, 2.2, 2.2, 0.8, 0.8, -0.8], "DD-r²SCAN": [2.4, 2.4, 2.4, 0.8, 0.8, -0.8], "HSEsol": [1.8, 1.8, 1.8, 0.8, 0.8, -0.8]}, "relaxation_volume_Å3": {"HSE06": 2.4, "DD-r²SCAN": 2.6, "HSEsol": 1.9}, "relaxation_volume_with_the_Fermi_level_at_the_conduction_band_Å3": {"HSE06": 4.6, "DD-r²SCAN": 4.7, "HSEsol": 3.9}, "slopes_of_the_formation_energy": {"meV_per_%_of_biaxial_strain": {"(0 0 1), (0 1 0), (1 0 0)": {"HSE06": -34, "DD-r²SCAN": -37, "HSEsol": -27}}, "meV_per_%_of_strain_under_uniaxial_stress": {"[1 1 0], [1 0 -1], [0 1 -1]": {"HSE06": -9, "DD-r²SCAN": -10, "HSEsol": -5}, "[1 -1 0], [0 1 1], [1 0 1]": {"HSE06": -24, "DD-r²SCAN": -26, "HSEsol": -21}}}}], "levels": [{"transition": "(0/-1)", "above_the_valence_band_eV": {"HSE06": 0.65, "DD-r²SCAN": 0.64, "r²SCAN": 0.38, "HSEsol": 0.59}, "growth_of_its_distance_from_the_valence_band_meV_per_GPa": {"HSE06": -11, "DD-r²SCAN": -13, "r²SCAN": -14, "HSEsol": -14}, "growth_of_its_distance_from_the_conduction_band_meV_per_GPa": {"HSE06": 4, "DD-r²SCAN": 6, "r²SCAN": 7, "HSEsol": 8}}, {"transition": "(-1/-2)", "above_the_valence_band_eV": {"HSE06": 1.1, "DD-r²SCAN": 1.12, "HSEsol": 1.1}, "growth_of_its_distance_from_the_valence_band_meV_per_GPa": {"HSE06": 5, "DD-r²SCAN": 7, "HSEsol": 8}, "growth_of_its_distance_from_the_conduction_band_meV_per_GPa": {"HSE06": -12, "DD-r²SCAN": -14, "HSEsol": -14}}], "agreement_of_the_methods": "Each of the defect's volumes and slopes has 3 to 4 methods. Of the 21 that aren't close to zero, they agree on every sign, and their range is a median 26% of the largest size. They agree on the order of the charges' volumes.", "series_in_HSE06": {"hydrostatic_pressure": {"volume_change_%": [-1.5, 0.0, 1.5], "pressure_GPa": [2.26, 0.0, -2.11], "band_gap_eV": [1.805, 1.819, 1.834], "charge_0": {"change_in_formation_energy_meV": [43, 0, -50], "mean_distance_from_H_to_its_1_nearest_As_Å": [1.49, 1.492, 1.493]}, "charge_-1": {"change_in_formation_energy_meV": [16, 0, -28], "mean_distance_from_H_to_its_1_nearest_As_Å": [1.614, 1.563, 1.537]}, "charge_-2": {"change_in_formation_energy_meV": [29, 0, -37], "mean_distance_from_H_to_its_1_nearest_As_Å": [1.511, 1.511, 1.512]}, "(0/-1)_above_the_valence_band_eV": [0.625, 0.652, 0.674], "(-1/-2)_above_the_valence_band_eV": [1.115, 1.102, 1.094]}, "biaxial_strain_on_(0 0 1)_unless_another_is_named": {"strain_%": [-2.0, -1.0, 0.0, 1.0, 2.0], "stress_GPa": [-7.17, -3.45, 0.0, 3.2, 6.18], "volume_change_per_unit_strain": 1.52, "band_gap_eV": [1.548, 1.685, 1.819, 1.604, 1.396], "rise_of_the_valence_top_beyond_its_mean_slope_meV": [111, 53, 0, 99, 195], "what_spin–orbit_coupling_would_add_to_that_rise_meV": [-2, -1, 0, -34, -48], "charge_0": {"change_in_formation_energy_meV": [24, 31, 0, -62, -148], "mean_distance_from_H_to_its_1_nearest_As_Å": [1.493, 1.491, 1.492, 1.494, 1.496]}, "charge_-1": {"plane": ["(0 1 0)", "(0 1 0)", null, "(0 0 1)", "(0 0 1)"], "change_in_formation_energy_meV": [-240, -106, 0, -170, -364], "mean_distance_from_H_to_its_1_nearest_As_Å": [1.715, 1.621, 1.563, 1.533, 1.51]}, "charge_-2": {"change_in_formation_energy_meV": [-229, -101, 0, -241, -492], "mean_distance_from_H_to_its_1_nearest_As_Å": [1.702, 1.713, 1.511, 1.513, 1.515]}, "(0/-1)_above_the_valence_band_eV": [0.388, 0.515, 0.652, 0.544, 0.436], "(-1/-2)_above_the_valence_band_eV": [1.114, 1.108, 1.102, 1.031, 0.974]}, "uniaxial_stress_along_[1 1 0]_unless_another_is_named": {"strain_%": [-1.0, 0.0, 1.0], "stress_GPa": [-3.36, 0.0, 3.17], "volume_change_per_unit_strain": 0.75, "band_gap_eV": [1.709, 1.819, 1.705], "rise_of_the_valence_top_beyond_its_mean_slope_meV": [70, 0, 48], "what_spin–orbit_coupling_would_add_to_that_rise_meV": [-27, 0, -14], "charge_0": {"direction": ["[1 -1 0]", null, "[1 1 0]"], "change_in_formation_energy_meV": [-12, 0, -56], "mean_distance_from_H_to_its_1_nearest_As_Å": [1.492, 1.492, 1.494]}, "charge_-1": {"direction": ["[1 0 1]", null, "[1 1 0]"], "change_in_formation_energy_meV": [-132, 0, -87], "mean_distance_from_H_to_its_1_nearest_As_Å": [1.56, 1.563, 1.534]}, "charge_-2": {"direction": ["[1 1 0]", null, "[1 -1 0]"], "change_in_formation_energy_meV": [-160, 0, -124], "mean_distance_from_H_to_its_1_nearest_As_Å": [1.707, 1.511, 1.511]}, "(0/-1)_above_the_valence_band_eV": [0.532, 0.652, 0.622], "(-1/-2)_above_the_valence_band_eV": [1.075, 1.102, 1.065]}}, "run_times": ["HSE06 relaxation and search for lower states of the perfect supercell, in the DFT code (256 atoms): 62 s on one H200.", "HSE06 relaxation and search for lower states, in the DFT code, 3 runs (256 atoms): 3,054 to 4,250 s each on 32 vCPUs (AMD EPYC 9755).", "HSE06 relaxations and searches for lower states under strain of the perfect supercell, in the DFT code, 4 runs (256 atoms): 101 to 193 s each on one H200.", "HSE06 relaxations and searches for lower states under strain, in the DFT code, 2 runs (256 atoms): 11,665 to 14,374 s each on 32 vCPUs (AMD EPYC).", "HSE06 relaxations and searches for lower states under strain of the perfect supercell, in the DFT code, 2 runs (256 atoms): 2,541 to 5,594 s each on 32 vCPUs (AMD EPYC, Intel Xeon).", "HSE06 relaxations and searches for lower states under strain, in the DFT code (256 atoms): 596 s on one H100.", "HSE06 relaxation and search for lower states, in the DFT code (256 atoms): 75 s on one H100.", "DD-r²SCAN relaxation and search for lower states of the perfect supercell, in the DFT code (256 atoms): 87 s on one H200.", "DD-r²SCAN relaxation and search for lower states, in the DFT code, 3 runs (256 atoms): 92 to 130 s each on one H100.", "r²SCAN relaxation and search for lower states of the perfect supercell, in the DFT code (256 atoms): 246 s on 32 vCPUs (AMD EPYC).", "r²SCAN relaxation and search for lower states, in the DFT code, 3 runs (256 atoms): 253 to 358 s each on 32 vCPUs (AMD EPYC).", "HSEsol relaxation and search for lower states of the perfect supercell, in the DFT code (256 atoms): 88 s on one H100.", "HSEsol relaxation and search for lower states, in the DFT code, 3 runs (256 atoms): 93 to 109 s each on one H100."]}